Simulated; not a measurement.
{"formula": "Au2ScO4", "space_group": "C2/c", "property": "Bader charges", "method": {"name": "r²SCAN, with Bader's analysis of the density", "program": "our DFT code", "known_error": "In our tests on over 100 crystals, our DFT code's and VASP's mean charges of an element differed by 0.01 e in the median, and by about 0.3 e at most, in perchlorates, where our DFT code's match a calculation with all the electrons."}, "notes": ["Sites are numbered by element in the order of the structure's list, and are given only where an element's atoms differ by 0.05 e or more.", "A Bader charge is not an oxidation state: in a salt it's usually smaller, and in an alloy it also counts how the atoms share the space.", "Our own script averages the atoms' charges, and gives any maximum of the density on a bond between two like atoms of a non-metal or metalloid to those atoms.", "The values leave out spin–orbit coupling.", "The remaining notes are on the crystal's structure and ground state.", "r²SCAN can choose the wrong magnetic order, or give one to a crystal that really has none."], "caution": "The crystal's structure or ground state is in some doubt; see the notes after the results.", "values": {"mean_charges_e": {"Au": 0.96, "Sc": 2.16, "O": -1.02}, "charges_of_unlike_sites_e": {"Au1": 0.83, "Au2": 1.1}, "mean_basin_volumes_Å3": {"Au": 15.4, "Sc": 8.8, "O": 10.9}}, "structure": {"cell": {"a": 8.04, "b": 9.795, "c": 5.752, "beta": 132.81}, "sites": [["Au", "4a", 0, 0, 0], ["Au", "4c", 0.25, 0.25, 0], ["Sc", "4e", 0, 0.3741, 0.25], ["O", "8f", 0.1666, 0.4281, 0.0788], ["O", "8f", 0.1848, 0.184, 0.2613]], "relaxed_in": "r²SCAN", "starting_structure": "a guess, made by putting other elements into another crystal's structure, and relaxing or resizing it with learned potentials"}, "ground_state": {"method": "r²SCAN", "program": "our DFT code", "energy_above_hull_meV_per_atom": 131, "magnetic_order": "antiferromagnetic"}, "notes_on_the_results": {"notes": ["The remaining notes are on the crystal's structure and ground state.", "Without a U, the gap in r²SCAN of a compound with moments on an open d shell can be several times too narrow."]}, "run_times": {"this_property": ["Our DFT code, r²SCAN single point with Bader charges (28 atoms, 126 k-points, spin-polarised): 72 s on 16 vCPUs (Intel Xeon)."]}}